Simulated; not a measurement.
{"formula": "FrPtTl", "space_group": "C2/m", "property": "Bader charges", "method": {"name": "r²SCAN, with Bader's analysis of the density", "program": "our DFT code", "known_error": "In our tests on over 100 crystals, our DFT code's and VASP's mean charges of an element differed by 0.01 e in the median, and by about 0.3 e at most, in perchlorates, where our DFT code's match a calculation with all the electrons."}, "notes": ["A Bader charge is not an oxidation state: in a salt it's usually smaller, and in an alloy it also counts how the atoms share the space.", "Our own script averages the atoms' charges, and gives any maximum of the density on a bond between two like atoms of a non-metal or metalloid to those atoms.", "Electrons between the atoms, as in an electride, count as an atom's unless the density has a maximum there.", "The values leave out spin–orbit coupling.", "The remaining notes are on the crystal's structure and ground state.", "Nearly all the compounds of Fr from which the hull is built are copies of like elements' compounds, so a missing competing phase is likelier than usual."], "values": {"mean_charges_e": {"Fr": 0.7, "Pt": -0.81, "Tl": 0.12}, "mean_basin_volumes_Å3": {"Fr": 41.5, "Pt": 30.0, "Tl": 32.3}}, "structure": {"cell": {"a": 12.913, "b": 4.511, "c": 8.835, "beta": 126.27}, "sites": [["Fr", "4i", 0.0755, 0, 0.3428], ["Pt", "4i", 0.3846, 0, 0.958], ["Tl", "4i", 0.2756, 0, 0.1625]], "relaxed_in": "r²SCAN", "starting_structure": "a guess, made by putting other elements into another crystal's structure, with its cell estimated from like compounds, by learned potentials and a fit to DFT's volumes"}, "ground_state": {"method": "r²SCAN", "program": "our DFT code", "energy_above_hull_meV_per_atom": 30, "magnetic_order": "none"}, "run_times": {"this_property": ["Our DFT code, r²SCAN single point with Bader charges (6 atoms, 450 k-points): 61 s on 4 vCPUs (Intel Xeon)."]}}